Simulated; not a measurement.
{"series": "Ordered monolayers: R = biphenyl-4-yl; bare Ru(0001); 4.54 molecules per nm²", "what_changes": "the head", "about": "These values are gathered from the members' own records, and the series may have further members that aren't given here. A pair of members is compared in the methods that have both. The methods disagree on it if two put it in opposite orders, each by more than any stated margin, and it's otherwise too close to tell if one is within that margin. Signs are counted likewise. A percentage is null where the mean size is within the margin. Agreement between methods doesn't show that they're right.", "quantities": [{"quantity": "the energy of the equation, per molecule, in eV", "methods_and_checks": ["Plane-wave PAW DFT in VASP 6.6.1, at 0 K with no vibrations. rev-vdW-DF2 relaxed the structures, and r²SCAN+rVV10, optB88-vdW and BEEF-vdW are single points on those. These calculations missed our marks against measured monolayers, as their changes of work function are off by 69 to 87%, mostly too negative, and their energies are unchecked. A second, harder search of 55 random layers found a packing over 0.1 eV lower for 3 of them, by up to 0.3 eV (16%). It moved their changes of work function, which depend strongly on the packing, by about 0.14 eV (12%) on average, and by up to 1.6 eV."], "members": [{"member": "R–COOH → RCOO* + ½ H₂", "rev-vdW-DF2": -2.0, "r²SCAN+rVV10": -2.21, "optB88-vdW": -2.35, "BEEF-vdW": -1.48}, {"member": "R–PO(OH)₂ → RPO₃H* + ½ H₂", "rev-vdW-DF2": -2.64, "r²SCAN+rVV10": -2.99, "optB88-vdW": -2.96, "BEEF-vdW": -1.76}, {"member": "R–SH → RS* + ½ H₂", "rev-vdW-DF2": -2.71, "r²SCAN+rVV10": -2.95, "optB88-vdW": -2.83, "BEEF-vdW": -2.06}], "agreement": {"margin": 0.1, "all methods": {"on_each_member's_sign": {"agree": 3, "disagree": 0}, "on_each_pair's_order": {"agree": 2, "disagree": 1}}, "r²SCAN+rVV10 against rev-vdW-DF2": {"on_each_member's_sign": {"agree": 3, "disagree": 0}, "on_each_pair's_order": {"agree": 2, "disagree": 0, "too_close_to_tell": 1}, "mean_difference": -0.267, "mean_absolute_difference_as_percent_of_the_mean_size": 10.9, "mean_absolute_difference_in_changes_between_members_as_percent_of_their_mean_size": 19.7}, "optB88-vdW against rev-vdW-DF2": {"on_each_member's_sign": {"agree": 3, "disagree": 0}, "on_each_pair's_order": {"agree": 2, "disagree": 0, "too_close_to_tell": 1}, "mean_difference": -0.263, "mean_absolute_difference_as_percent_of_the_mean_size": 10.7, "mean_absolute_difference_in_changes_between_members_as_percent_of_their_mean_size": 32.4}, "BEEF-vdW against rev-vdW-DF2": {"on_each_member's_sign": {"agree": 3, "disagree": 0}, "on_each_pair's_order": {"agree": 2, "disagree": 0, "too_close_to_tell": 1}, "mean_difference": 0.683, "mean_absolute_difference_as_percent_of_the_mean_size": 27.9, "mean_absolute_difference_in_changes_between_members_as_percent_of_their_mean_size": 50.7}}}, {"quantity": "the change of work function, in eV", "methods_and_checks": ["Plane-wave PAW DFT in VASP 6.6.1, at 0 K with no vibrations. rev-vdW-DF2 relaxed the structures, and r²SCAN+rVV10, optB88-vdW and BEEF-vdW are single points on those. These calculations missed our marks against measured monolayers, as their changes of work function are off by 69 to 87%, mostly too negative, and their energies are unchecked. A second, harder search of 55 random layers found a packing over 0.1 eV lower for 3 of them, by up to 0.3 eV (16%). It moved their changes of work function, which depend strongly on the packing, by about 0.14 eV (12%) on average, and by up to 1.6 eV."], "members": [{"member": "R–COOH → RCOO* + ½ H₂", "rev-vdW-DF2": -2.0, "r²SCAN+rVV10": -2.03, "optB88-vdW": -1.96, "BEEF-vdW": -1.83}, {"member": "R–PO(OH)₂ → RPO₃H* + ½ H₂", "rev-vdW-DF2": -2.8, "r²SCAN+rVV10": -2.81, "optB88-vdW": -2.76, "BEEF-vdW": -2.6}, {"member": "R–SH → RS* + ½ H₂", "rev-vdW-DF2": -2.11, "r²SCAN+rVV10": -2.1, "optB88-vdW": -2.04, "BEEF-vdW": -1.9}], "agreement": {"margin": 0.3, "all methods": {"on_each_member's_sign": {"agree": 3, "disagree": 0}, "on_each_pair's_order": {"agree": 2, "disagree": 0, "too_close_to_tell": 1}}, "r²SCAN+rVV10 against rev-vdW-DF2": {"on_each_member's_sign": {"agree": 3, "disagree": 0}, "on_each_pair's_order": {"agree": 2, "disagree": 0, "too_close_to_tell": 1}, "mean_difference": -0.01, "mean_absolute_difference_as_percent_of_the_mean_size": 0.7, "mean_absolute_difference_in_changes_between_members_as_percent_of_their_mean_size": 5.0}, "optB88-vdW against rev-vdW-DF2": {"on_each_member's_sign": {"agree": 3, "disagree": 0}, "on_each_pair's_order": {"agree": 2, "disagree": 0, "too_close_to_tell": 1}, "mean_difference": 0.05, "mean_absolute_difference_as_percent_of_the_mean_size": 2.2, "mean_absolute_difference_in_changes_between_members_as_percent_of_their_mean_size": 3.7}, "BEEF-vdW against rev-vdW-DF2": {"on_each_member's_sign": {"agree": 3, "disagree": 0}, "on_each_pair's_order": {"agree": 2, "disagree": 0, "too_close_to_tell": 1}, "mean_difference": 0.193, "mean_absolute_difference_as_percent_of_the_mean_size": 8.4, "mean_absolute_difference_in_changes_between_members_as_percent_of_their_mean_size": 5.0}}}]}